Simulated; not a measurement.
{"material": "P6₃/mmc Zr₂N₂S(0001) on P4₂/nmc ZrO₂(101)", "family": "junctions of semiconductors and insulators", "design": {"substrate": "ZrO2 P4_2/nmc", "film": "Zr2N2S", "fit": 1}, "method": "One abrupt interface between two stoichiometric slabs in vacuum, at 0 K, with the film strained to the substrate. Indices are on the axes of each space group's standard setting. Each crystal was relaxed beforehand in r²SCAN+rVV10 in VASP. The learned potential PET-MAD ranked its faces and endings, and with D3 chose the arrangement, and but for magnetic metals and some other magnets set the film's thinning and inner displacements and each slab's far face, which DFT holds as they are. r²SCAN+rVV10 in our DFT code (PAW, 480 eV, dipole correction) relaxed up to 6 Å on each side of the interface, and the same atoms of each slab alone, for up to three pairs of endings. The values are those of the pair with the highest work of separation less the cost of its two cuts, which is the potential's less what the bare slabs gain in DFT. Band edges are those of the unstrained bulk crystals in HSE06, plus any spin–orbit shift from r²SCAN in VASP, lined up by the atoms' potentials in each slab's middle, and followed to the interface along any field there.", "check_against_measurements": {"summary": "The valence offsets were compared with published measurements on 103 pairs, whatever face was measured, and the conduction offsets on 40, many of them derived from measured gaps. They were 0.91 and 0.93 eV off (root mean square). Half of the valence offsets were within 0.38 eV, but 19 missed by over 1 eV, and the worst by 3.9 eV. Sorted afterwards, those with a face that is said to be made neutral by a partly filled plane, or with a warning of a field, did no better than predicting no change, and those with a gap of over 6 eV were about 1.2 eV off. The work and the dipole are unchecked. About a fifth of the library was added after this comparison: most of its magnets, ordered alloys and semimetals, every crystal of over 24 atoms, and those with Pr, Nd or a noble gas.", "properties": {"valence offset": {"bar": "missed, with a mean error in a change of 0.92 eV, against a bar of 0.35 and 1.76 for predicting no change", "least_change_taken_as_resolved": "0.95 eV"}, "conduction offset": {"bar": "missed, with a mean error in a change of 0.70 eV, against a bar of 0.35 and 1.42 for predicting no change", "least_change_taken_as_resolved": "0.95 eV"}}}, "warnings": ["Nothing tests how far the two crystals would react in time, or whether this interface could be grown. Other faces, endings or oxygen contents can give very different values."], "substrate": {"formula": "ZrO2", "space_group": "P4_2/nmc", "lattice_lengths_A": [3.596, 3.596, 5.201], "face": "(101)", "cells_in_the_ending": 1, "outer_planes_before_relaxing": "O₂, Zr₂ at 0.9 Å, O₂ at 1.6 Å, O₂ at 3.1 Å", "on_the_relaxed_bare_face": "each element's outermost atom lies at a depth of 0.0 Å for O and 0.8 Å for Zr", "hse06_gap_eV": 5.69, "r2scan_rvv10_gap_without_spin_orbit_coupling_eV": 4.58, "spin_orbit_coupling_included": true, "bare_ionisation_energy_eV": 8.26, "bare_electron_affinity_eV": 2.57}, "film": {"formula": "Zr2N2S", "space_group": "P6_3/mmc", "lattice_lengths_A": [3.612, 3.612, 12.842], "face": "(0001)", "cells_in_the_ending": 1, "outer_planes_before_relaxing": "N, Zr at 0.4 Å, S at 2.3 Å", "on_the_relaxed_bare_face": "each element's outermost atom lies at a depth of 0.0 Å for N, 0.5 Å for Zr and 2.4 Å for S", "note": "The lattice lengths are the unstrained crystal's, and the bare levels the strained film's.", "hse06_gap_eV": 1.43, "r2scan_rvv10_gap_without_spin_orbit_coupling_eV": 0.88, "spin_orbit_coupling_included": true, "bare_ionisation_energy_eV": 5.73, "bare_electron_affinity_eV": 4.3}, "fit": "2 cells of Zr₂N₂S(0001) on 1 of ZrO₂(101), with [11-20] along [010], in 22.7 Å² and 82 atoms; the film is strained by +1.1% and −0.4% in the plane and −0.1% along its normal", "values": {"valence_offset_eV": 2.12, "conduction_offset_eV": -2.14, "work_of_separation_J_per_m2": 2.86, "shortest_distance_across_A": 2.06, "interface_dipole_eV": -0.42, "alignment": "straddling (type I), with the lower conduction edge in Zr₂N₂S and the higher valence edge in Zr₂N₂S"}, "standard_errors": {}, "definitions": {"valence_offset_eV": "The film's valence edge less the substrate's.", "conduction_offset_eV": "The film's conduction edge less the substrate's.", "work_of_separation_J_per_m2": "The energy to part the interface into two relaxed slabs, with the film still strained.", "shortest_distance_across_A": "The shortest distance between an atom of the substrate and one of the film.", "interface_dipole_eV": "How far joining raises the film's levels against the substrate's, from where a common vacuum level puts them."}, "search": ["the learned potential PET-MAD, with D3's dispersion, relaxed 32 placings, and has a work of separation of 2.88 J/m² for this one", "ZrO₂ ends, before relaxing and in one cell of its face, in O₂, Zr₂ at 0.9 Å, O₂ at 1.6 Å, O₂ at 3.1 Å", "Zr₂N₂S ends, before relaxing and in one cell of its face, in N, Zr at 0.4 Å, S at 2.3 Å"], "other_endings": [], "bonding": "shortest distance across 2.06 Å (Zr–O, the film's atom first); contacts within 1.17 times their covalent radii and 0.7 Å of both atoms' shortest: Zr–O 8.8 per nm² at 2.06–2.18 Å, N–Zr 8.8 per nm² at 2.26–2.36 Å", "structure": {"cell_A": [[3.596, 0.0, 0.0], [0.0, 6.323, 0.0], [0.0, 0.0, 60.48]], "symbols": "O O Zr Zr O O O O Zr Zr O O O O Zr Zr O O O O Zr Zr O O O O Zr Zr O O O O Zr Zr O O O O Zr Zr O O N Zr S Zr N N Zr S Zr N N Zr S Zr N N Zr S Zr N N Zr S Zr N N Zr S Zr N N Zr S Zr N N Zr S Zr N", "substrate_atoms": 42, "positions_from_the_learned_potential_A": [[1.78, 5.76, 7.83], [0.0, 2.26, 8.05], [0.02, 4.58, 8.78], [1.79, 1.31, 8.66], [1.8, 3.7, 9.35], [3.59, 0.11, 9.61], [1.79, 1.54, 10.74], [0.0, 4.3, 11.01], [0.0, 0.29, 11.66], [1.8, 3.41, 11.6], [1.8, 5.74, 12.23], [3.59, 2.17, 12.51], [1.8, 3.61, 13.69], [0.0, 0.02, 13.99], [0.0, 2.33, 14.58], [1.8, 5.49, 14.58], [1.8, 1.47, 15.17], [0.0, 4.21, 15.47], [1.8, 5.66, 16.65], [0.0, 2.07, 16.95], [0.0, 4.37, 17.54], [1.8, 1.21, 17.54], [1.8, 3.52, 18.13], [0.0, 6.25, 18.43], [1.8, 1.38, 19.61], [0.0, 4.11, 19.9], [0.0, 0.09, 20.5], [1.8, 3.26, 20.5], [1.8, 5.56, 21.09], [0.0, 1.97, 21.38], [1.8, 3.42, 22.56], [3.59, 6.17, 22.86], [3.59, 2.15, 23.45], [1.8, 5.3, 23.43], [1.8, 1.28, 24.05], [3.59, 4.04, 24.3], [1.8, 5.43, 25.52], [3.59, 1.96, 25.79], [3.59, 4.22, 26.38], [1.8, 1.05, 26.39], [1.8, 3.28, 26.99], [3.59, 6.18, 27.11], [3.6, 6.31, 52.65], [1.8, 1.05, 52.12], [1.79, 5.26, 50.25], [1.79, 1.04, 48.35], [3.59, 6.3, 47.92], [1.79, 1.05, 46.18], [3.59, 6.31, 45.74], [1.79, 5.27, 43.84], [3.59, 6.32, 41.95], [1.79, 1.06, 41.51], [3.59, 6.31, 39.77], [1.79, 1.05, 39.33], [1.79, 5.26, 37.43], [1.79, 1.04, 35.54], [3.59, 6.3, 35.1], [1.79, 1.05, 33.37], [3.59, 6.32, 32.93], [1.79, 5.28, 31.04], [3.59, 6.3, 29.16], [1.79, 1.08, 28.64], [1.8, 3.15, 52.65], [3.6, 4.21, 52.12], [3.59, 2.09, 50.25], [3.59, 4.21, 48.35], [1.79, 3.14, 47.92], [3.59, 4.21, 46.18], [1.79, 3.15, 45.74], [3.59, 2.11, 43.84], [1.79, 3.16, 41.95], [3.59, 4.22, 41.51], [1.79, 3.15, 39.77], [3.59, 4.21, 39.33], [3.59, 2.09, 37.43], [3.59, 4.21, 35.54], [1.79, 3.14, 35.1], [3.59, 4.21, 33.37], [1.79, 3.15, 32.93], [3.59, 2.09, 31.05], [1.79, 3.16, 29.17], [3.59, 4.18, 28.75]], "relaxed_positions_A": [[1.78, 5.76, 7.83], [0.0, 2.26, 8.05], [0.02, 4.58, 8.78], [1.79, 1.31, 8.66], [1.8, 3.7, 9.35], [3.59, 0.11, 9.61], [1.79, 1.54, 10.74], [0.0, 4.3, 11.01], [0.0, 0.29, 11.66], [1.8, 3.41, 11.6], [1.8, 5.74, 12.23], [3.59, 2.17, 12.51], [1.8, 3.61, 13.69], [0.0, 0.02, 13.99], [0.0, 2.33, 14.58], [1.8, 5.49, 14.58], [1.8, 1.47, 15.17], [0.0, 4.21, 15.47], [1.8, 5.66, 16.65], [0.0, 2.07, 16.95], [0.0, 4.37, 17.54], [1.8, 1.21, 17.54], [1.8, 3.52, 18.13], [0.0, 6.25, 18.43], [1.8, 1.38, 19.61], [0.0, 4.11, 19.9], [0.0, 0.09, 20.5], [1.8, 3.26, 20.5], [1.8, 5.56, 21.09], [0.0, 1.97, 21.38], [1.8, 3.42, 22.57], [3.6, 6.17, 22.85], [3.6, 2.15, 23.46], [1.8, 5.3, 23.44], [1.8, 1.27, 24.05], [3.6, 4.05, 24.3], [1.8, 5.43, 25.53], [3.59, 1.97, 25.77], [3.59, 4.23, 26.39], [1.8, 1.06, 26.39], [1.8, 3.28, 27.0], [3.59, 6.2, 27.12], [3.6, 6.32, 52.69], [1.8, 1.05, 52.16], [1.8, 5.26, 50.28], [1.79, 1.05, 48.39], [3.59, 6.31, 47.96], [1.8, 1.06, 46.22], [3.59, 6.32, 45.78], [1.8, 5.27, 43.88], [3.59, 6.32, 41.99], [1.8, 1.06, 41.55], [3.59, 6.31, 39.81], [1.8, 1.05, 39.37], [1.8, 5.26, 37.47], [1.8, 1.05, 35.58], [3.59, 6.31, 35.14], [1.8, 1.06, 33.4], [3.59, 6.32, 32.96], [1.8, 5.28, 31.06], [3.59, 6.31, 29.18], [1.8, 1.09, 28.65], [1.8, 3.15, 52.69], [3.6, 4.22, 52.16], [3.59, 2.1, 50.28], [3.59, 4.21, 48.39], [1.79, 3.15, 47.96], [3.59, 4.22, 46.22], [1.8, 3.16, 45.78], [3.59, 2.11, 43.88], [1.79, 3.16, 41.99], [3.59, 4.22, 41.55], [1.79, 3.15, 39.81], [3.59, 4.21, 39.37], [3.59, 2.1, 37.47], [3.59, 4.21, 35.58], [1.79, 3.15, 35.14], [3.59, 4.22, 33.4], [1.8, 3.15, 32.96], [3.59, 2.1, 31.07], [1.8, 3.17, 29.18], [3.59, 4.19, 28.75]], "largest_force_eV_per_A": 0.01}, "run_times": ["structure search with the learned potential PET-MAD and D3 (82 atoms): 161 s on 16 vCPUs (AMD EPYC).", "r²SCAN+rVV10 potentials and edges of a bulk crystal in our DFT code, 2 runs (6 to 10 atoms): 4 to 8 s each on 16 vCPUs (AMD EPYC).", "HSE06 band edges of a bulk crystal in our DFT code, 2 runs (6 to 10 atoms): 6 to 9 s each on 16 vCPUs (AMD EPYC).", "r²SCAN+rVV10 relaxation of a slab in our DFT code, 3 runs (40 to 82 atoms): 42 to 270 s each on 16 vCPUs (AMD EPYC).", "r²SCAN+rVV10 single point of a slab in our DFT code, 3 runs (40 to 82 atoms): 19 to 58 s each on 16 vCPUs (AMD EPYC, Intel Xeon)."]}